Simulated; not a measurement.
{"series": "Paramagnetic pairs with S on a site of Ge in germanium, at the charge +1", "what_changes": "its partner (a small v is a vacancy)", "about": "These values are gathered from the members' own records, and the series may have further members that aren't given here. A pair of members is compared in the methods that have both. The methods disagree on it if two put it in opposite orders, each by more than any stated margin, and it's otherwise too close to tell if one is within that margin. Signs are counted likewise. A percentage is null where the mean size is within the margin. Agreement between methods doesn't show that they're right.", "quantities": [{"quantity": "the principal hyperfine coupling of ⁷³Ge, for the shell and along the axis where it's largest in HSE06, in MHz", "methods_and_checks": ["These are calculated by DFT in VASP, in HSE06, a dielectric-dependent PBE0, r²SCAN and PBEsol, all at HSE06's static structure, with no spin–orbit coupling. Even in the hybrids, a small isotropic part can be off by tens of per cent or more for that reason, as each record's tests on radicals show. Each cell has one k-point. For the same spin density a coupling goes as 1/S. Against measured couplings, HSE06's median error in size was 7% for nuclei other than transition-metal guests' own, which passed our check, and 39% for those, which missed it: d³ and d⁵ ions were too small, and the d⁷ and d⁸ ions of Co, Ni and Cu too large."], "members": [{"member": "C_Ge, S = 1/2", "note": "In PBEsol this coupling differs between the one k-point and a mesh by 10% of the larger.", "HSE06": -18.4, "DD-PBE0": -15.7, "r²SCAN": -18.8, "PBEsol": -13.1}, {"member": "O_i, S = 1/2", "note": "In PBEsol this coupling differs between the one k-point and a mesh by 16% of the larger.", "HSE06": -220.0, "DD-PBE0": -165.0, "r²SCAN": -201.0, "PBEsol": -128.0}, {"member": "Si_Ge, S = 1/2", "note": "In PBEsol this coupling differs between the one k-point and a mesh by 13% of the larger.", "HSE06": -214.0, "DD-PBE0": -165.0, "r²SCAN": -205.0, "PBEsol": -95.4}, {"member": "Sn_Ge, S = 1/2", "note": "its one k-point may be rough; its spin is spread widely. In PBEsol this coupling differs between the one k-point and a mesh by 23% of the larger.", "HSE06": -58.5, "DD-PBE0": -49.4, "r²SCAN": -58.9, "PBEsol": -43.0}, {"member": "v_Ge, S = 1/2", "note": "its one k-point may be rough; its spin is spread widely. In PBEsol this coupling differs between the one k-point and a mesh by 56% of the larger.", "HSE06": -208.0, "DD-PBE0": -164.0, "r²SCAN": -185.0, "PBEsol": -141.0}], "agreement": {"margin": 1.0, "all methods": {"on_each_member's_sign": {"agree": 5, "disagree": 0}, "on_each_pair's_order": {"agree": 7, "disagree": 3}}, "DD-PBE0 against HSE06": {"on_each_member's_sign": {"agree": 5, "disagree": 0}, "on_each_pair's_order": {"agree": 7, "disagree": 0, "too_close_to_tell": 3}, "mean_difference": 32.0, "mean_absolute_difference_as_percent_of_the_mean_size": 22.2, "mean_absolute_difference_in_changes_between_members_as_percent_of_their_mean_size": 25.9}, "r²SCAN against HSE06": {"on_each_member's_sign": {"agree": 5, "disagree": 0}, "on_each_pair's_order": {"agree": 9, "disagree": 1}, "mean_difference": 10.0, "mean_absolute_difference_as_percent_of_the_mean_size": 7.2, "mean_absolute_difference_in_changes_between_members_as_percent_of_their_mean_size": 11.8}, "PBEsol against HSE06": {"on_each_member's_sign": {"agree": 5, "disagree": 0}, "on_each_pair's_order": {"agree": 8, "disagree": 2}, "mean_difference": 59.7, "mean_absolute_difference_as_percent_of_the_mean_size": 41.5, "mean_absolute_difference_in_changes_between_members_as_percent_of_their_mean_size": 54.3}}}]}